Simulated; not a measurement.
{"formula": "Ba4RuIr2O10", "space_group": "Cmc2_1", "property": "orbital make-up of the electronic states", "method": {"name": "r²SCAN, with Löwdin's projections of the states", "program": "our DFT code", "known_error": "In our tests on 61 crystals, our DFT code and VASP agreed within 0.05 eV on a centre and 1 point on a share nine times in ten, but another choice of orbitals often changes a share by 10 to 60% of itself, and typically moves a centre by 0.1 eV, or by 0.3 for an early metal's d and 0.7 for a metal's p."}, "notes": ["Our DFT code projects the states on free atoms' orbitals, made orthogonal by Löwdin's method, and our own script averages over energy, so counts and shares are approximate.", "A shell's centre is the mean energy of the middle 80% of its filled states, over all its element's atoms, and its marks are the means around their 10% and 90% points. Its count includes its share of the bonds, so a formally empty shell has one too.", "What a shell has below the lowest energy that is counted, as in the 2s bands of N, O and F, is left out, so its count can be short.", "Energies are from the valence-band top, and states are counted down to −12 eV, or −17 for Ba 5p. A shell may have gaps between its marks, so its centre is a mean and needn't be a level. Weight in a distant band can pull a mark far out, and the centre too.", "The shares of the highest filled and the lowest empty state are means over any states that are degenerate with them. Those within 0.3 eV can differ, since a flatter band nearby can outweigh that state.", "The rest of the states lies in shells that aren't named, such as most elements' outer s, or in no orbital, as between the atoms. Most metals' empty p shells aren't projected on, so their neighbours' counts and shares take in part of that weight.", "The empty d shell of Ba is projected on for the shares, and not for the counts.", "The d shell of Ba is wide enough to take in part of the neighbours' states, so its weight in the filled states can be too high.", "These states are calculated without spin–orbit coupling, which would split Ba 5p and Ir 5d, and could mix or swap the make-up of the band edges.", "The remaining notes are on the crystal's structure and ground state.", "The ground state's band edges weren't searched for again with spin–orbit coupling, so its gap with that may be too wide. The ground state's two gaps alone don't show whether spin–orbit coupling has inverted the bands.", "With spin–orbit coupling a gap in r²SCAN is usually too narrow, unless the bands are inverted, so it needn't be nearer the real one than the gap without.", "The magnetic orders were compared without spin–orbit coupling, which is strong on Ru, and can change which is lowest.", "r²SCAN can choose the wrong magnetic order, or give one to a crystal that really has none."], "caution": "The crystal's structure or ground state is in some doubt; see the notes after the results.", "structure": {"cell": {"a": 5.793, "b": 13.279, "c": 13.17}, "sites": [["Ba", "4a", 0, 0.0104, 0], ["Ba", "4a", 0, 0.2121, 0.2458], ["Ba", "4a", 0, 0.2849, 0.524], ["Ba", "4a", 0, 0.4918, 0.771], ["Ru", "4a", 0, 0.3749, 0.0347], ["Ir", "4a", 0, 0.1274, 0.736], ["Ir", "4a", 0, 0.2505, 0.8848], ["O", "4a", 0, 0.021, 0.229], ["O", "4a", 0, 0.2145, 0.0353], ["O", "4a", 0, 0.2879, 0.7337], ["O", "4a", 0, 0.4823, 0.5336], ["O", "8b", 0.2321, 0.1388, 0.8517], ["O", "8b", 0.2295, 0.3616, 0.9196], ["O", "8b", 0.2485, 0.1318, 0.6312]], "relaxed_in": "r²SCAN", "starting_structure": "a guess, made by putting other elements into another crystal's structure, and relaxing or resizing it with learned potentials"}, "values": {"filled_shells": {"Ba 5p": {"electrons_per_atom": 5.9, "centre_eV": -12.27, "lower_mark_eV": -12.6, "upper_mark_eV": -11.1}, "Ru 4d": {"electrons_per_atom": 5.8, "centre_eV": -4.47, "lower_mark_eV": -7.2, "upper_mark_eV": -0.7}, "Ir 5d": {"electrons_per_atom": 6.8, "centre_eV": -3.7, "lower_mark_eV": -7.0, "upper_mark_eV": -0.3}, "O 2p": {"electrons_per_atom": 5.0, "centre_eV": -3.89, "lower_mark_eV": -6.5, "upper_mark_eV": -1.4}}, "shares_within_0.3_eV_of_the_valence_band_top_percent": {"Ir 5d": 46, "O 2p": 42, "Ru 4d": 6, "Ba 5d": 3, "the rest": 2}, "shares_within_0.3_eV_of_the_conduction_band_bottom_percent": {"Ru 4d": 41, "O 2p": 30, "Ir 5d": 23, "Ba 5d": 4, "the rest": 2}, "shares_of_the_highest_filled_state_percent": {"Ir 5d": 50, "O 2p": 44, "Ru 4d": 3, "Ba 5d": 2, "the rest": 2}, "shares_of_the_lowest_empty_state_percent": {"Ru 4d": 60, "O 2p": 29, "Ba 5d": 5, "Ir 5d": 3, "the rest": 3}, "other_spins_edge_below_the_valence_band_top_eV": 0.07, "other_spins_edge_above_the_conduction_band_bottom_eV": 0.22, "top_and_bottom_have_opposite_spins": false}, "ground_state": {"method": "r²SCAN", "program": "our DFT code", "energy_above_hull_meV_per_atom": 0, "magnetic_order": "ferromagnetic", "kind_of_order_is_decided_in_this_method": false}, "notes_on_the_results": {"notes": ["The highest energy at which Ba 5p holds most of the states is −11.93 eV, and the next band begins 4.10 eV above that.", "The remaining notes are on the crystal's structure and ground state.", "The magnetic order is undecided, since the lowest states are too close to rank with confidence.", "Without a U, the gap in r²SCAN of a compound with moments on an open d shell can be several times too narrow."]}, "run_times": {"this_property": ["Our DFT code, r²SCAN single point with density of states, 2 runs (34 atoms, 108 k-points, 605-point k-mesh for the density of states, spin-polarised): 7.5 min each on 16 vCPUs (AMD EPYC).", "Of these, the runs added for the analysis of the shells (methods run: r²SCAN) used 2.0 vCPU-hours.", "Of these, the runs added for the analysis of the band edges (methods run: r²SCAN) used 2.0 vCPU-hours.", "A calculation may also rest on runs that weren't added for it."]}}